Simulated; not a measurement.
{"reaction": "Rh(acac)(cod) + Al(CH3)2Cl → Rh(cod)Cl + Al(acac)(CH3)2", "what": "Exchange of ligands in the gas: acac on Rh changes places with Cl on the Al of Al(CH3)2Cl.", "abbreviations": {"acac": "acetylacetonate, C5H7O2", "cod": "1,5-cyclooctadiene, C8H12"}, "about": "One reaction of two uncharged molecules in the gas. The first is a precursor for atomic layer or chemical vapour deposition, a fragment of one or the product of its earlier exchanges, and the other a co-reactant, etchant, by-product or radical that it may meet. Such reactions run where doses overlap, and are only analogues of those on a surface. The reaction was listed by rule, so the same pair may react faster in another way, and its molecules may never have been made. Each is taken as a monomer, though some, such as BH3 and many of Al's, dimerise. Formulas show which atoms are joined, and no multiple bonds.", "method": {"program": "PySCF 2.15.1, in Gaussian basis sets with density fitting. Elements beyond Kr have scalar-relativistic core potentials, and lighter ones no relativity.", "search": "The learned potential OrbMol-v2 searched each molecule's shapes, conformers and spins. It sought the path from random guesses with the bonds half made, and by drawing the free molecules together, and followed each saddle down on both sides. Isomers of one complex are taken to interconvert freely.", "structures": "The lowest few forms of each molecule and the lowest path's saddles were relaxed in ωB97X-D3(BJ), in def2-TZVP with def2-SVP on C and H. So were that path's intermediates, and the reactants' complex and the deepest one where the potential binds them by over 34 kJ/mol, in one whole spin. That functional also gave the harmonic vibrations (by finite differences), the dipoles, the Mayer bond orders and the Hirshfeld charges, whose free atoms are spherical, spin-restricted Hartree–Fock ones.", "energies": "Single points on those structures in def2-TZVPD, with no counterpoise correction. ωB97M-V is the main method, and each molecule has the spin that is lowest in it. Open shells are unrestricted, and so is a singlet saddle, pair's complex or molecule with a partly filled d shell, where ωB97X-D3(BJ) finds that lower. Those states were tested for stability only in that functional, from which the others start. The d⁰ molecules of Cr, Ru and Os were tested too, unless a doubt says otherwise, but are taken as open shells only where all four functionals prefer that by 8 kJ/mol or more, since exact exchange favours it. Other singlet molecules are restricted and untested. r²SCAN has no exact exchange, and usually puts barriers too low. Spin–orbit coupling is left out, but for the levels of free O, OH and halogen atoms, which are from separate first-order PBE0 runs in our DFT code.", "thermal_terms": "Ideal gases at 1 bar, of rigid rotors with unscaled harmonic vibrations, each in one conformer. The entropy of modes under about 100 cm⁻¹ is damped by Grimme's formula. All the methods share these terms.", "rates": "Transition-state theory from the free reactants over each saddle, with Eckart's tunnelling. That is in series with their meeting, as hard spheres 5 Å across, and with the products' parting, by detailed balance with such a meeting (or for a single product, with its falling apart at kT/h). They're forward rates, in the limit of high pressure, with any complex in a steady state. An error of 10 kJ/mol changes one eightfold at 300 °C. The shared entropies' error can be tenfold too, and isn't in the spread."}, "known_errors": ["Against measurements on small molecules, ωB97M-V missed three of our five marks. Its reaction enthalpies are off by 7 kJ/mol on average (8%) in 27 cases with no transition metal, which passed, and by 20 (24%) in 14 with one, which missed. Its 16 rates of abstraction are off threefold on average, which passed. Its 12 other rates are off twentyfold, and their changes between like cases by 106%, which missed. The worst are its only two of transition metals: Ti(NMe2)4 with NH3 is ten million times too slow, for no known reason, and Fe(CO)4 with H2, which changes spin, 20,000 times too fast. Its 20 activation energies are off by 7 kJ/mol (42%), which missed. In that order CCSD(T), which lacks that Ti case, is off by 6%, 16%, elevenfold, eightfold and 21%. Four more cases have no calculated rate. Nearly all the rates are of silanes and germanes, and none is of Mo, W, Ru, Rh or Ir, nor of an exchange between centres, a silylation, an addition to an oxo or a transfer of O.", "In 47 random cases with a rate, most of them small, a separate search from other random starts gave one over ten times higher in 1 (2%), by 300,000 times, and over ten times lower in 2.", "DFT refines only the potential's lowest saddle for a stage, unless that fails. "], "molecules": {"Rh(acac)(cod)": {"spin": "singlet", "reacting_bonds": ["Rh–O 2.05 Å, order 0.35; summed over that group's 2 donor atoms, 0.70"], "charges_e": ["Rh +0.34"], "dipole_D": 0.47, "symmetry_number": 2}, "Al(CH3)2Cl": {"spin": "singlet", "reacting_bonds": ["Al–Cl 2.11 Å, order 1.14"], "charges_e": ["Al +0.58"], "dipole_D": 2.18, "symmetry_number": 2}, "Rh(cod)Cl": {"spin": "singlet", "reacting_bonds": ["Rh–Cl 2.27 Å, order 0.83"], "charges_e": ["Rh +0.36"], "dipole_D": 5.62, "symmetry_number": 1}, "Al(acac)(CH3)2": {"spin": "singlet", "reacting_bonds": ["Al–O 1.85 Å, order 0.67; summed over that group's 2 donor atoms, 1.34"], "charges_e": ["Al +0.50"], "dipole_D": 4.59, "symmetry_number": 2}}, "reaction_enthalpy_at_298_K_kJ_mol": {"ωB97M-V": -40.9, "PW6B95-D3(BJ)": -49.8, "PBE0-D3(BJ)": -46.9, "r²SCAN-D4": -41.2, "range": "8.9 kJ/mol, 20% of their mean size", "signs": "agree"}, "of_which_zero_point_kJ_mol": 0.1, "reaction_entropy_at_298_K_J_mol_K": 7.3, "ωB97M-V_reaction_free_energy_at_1_bar_kJ_mol": {"100 °C": -43.9, "200 °C": -45.2, "300 °C": -46.6, "400 °C": -48.0}, "paths": [{"whole_spin": "singlet", "tries": 312, "path": "The lowest that one search found. A lower one may exist.", "another_search": "Those tries were in two searches, and the other's path is 0.7 powers of ten slower at 300 °C in ωB97M-V.", "stages": [{"imaginary_mode_cm-1": "42i", "enthalpy_over_the_free_reactants_at_298_K_kJ_mol": {"ωB97M-V": -42.6, "PW6B95-D3(BJ)": -47.7, "PBE0-D3(BJ)": -39.2, "r²SCAN-D4": -39.3, "range": "8.5 kJ/mol, 20% of their mean size", "signs": "agree"}, "of_which_zero_point_kJ_mol": 5.4, "entropy_at_298_K_J_mol_K": -213.1, "parting": ["Rh–O 2.11 Å, order 0.23", "Al–Cl 2.21 Å, order 0.89"], "forming": ["Rh–Cl 3.39 Å, order 0.11", "Al–O 1.81 Å, order 0.73"], "other_bonds_between_the_two": ["Rh–C 2.47 Å, order 0.25", "Rh–H 1.99 Å, order 0.14"], "charge_on_the_first_reactants_atoms_e": 0.3, "structure_Å": "Rh 0.00 0.00 0.00; C 1.33 3.66 4.97; H 2.36 4.05 4.87; H 0.65 4.51 4.87; H 1.21 3.20 5.97; C 1.06 2.69 3.85; O 1.16 3.20 2.68; C 0.75 1.37 4.14; H 0.82 1.06 5.19; C 0.40 0.37 3.19; C 0.41 -1.06 3.67; H 1.38 -1.50 3.40; H -0.38 -1.66 3.19; H 0.30 -1.13 4.76; O 0.09 0.65 2.00; C -0.96 -1.81 0.41; H -1.42 -1.68 1.40; C 0.43 -1.99 0.36; H 0.97 -2.01 1.31; C 1.20 -2.60 -0.79; H 2.27 -2.37 -0.63; H 1.11 -3.71 -0.77; C 0.76 -2.03 -2.15; H 1.60 -2.08 -2.86; H -0.05 -2.62 -2.59; C 0.32 -0.58 -2.00; H 1.00 0.16 -2.44; C -1.02 -0.18 -1.81; H -1.27 0.84 -2.12; C -2.20 -1.12 -1.67; H -2.50 -1.50 -2.66; H -3.05 -0.52 -1.30; C -1.92 -2.26 -0.69; H -1.50 -3.13 -1.20; H -2.86 -2.60 -0.23; Al 1.84 2.84 1.04; C 2.99 4.35 0.57; H 3.45 4.22 -0.42; H 3.81 4.47 1.29; H 2.43 5.30 0.55; C 0.39 2.43 -0.26; H 0.17 3.17 -1.05; H -0.58 2.18 0.21; H 0.83 1.59 -0.86; Cl 3.03 0.98 1.15"}, {"saddle_between": "an intermediate with both the old and the new bonds and the products' complex, by descents on the potential, whose saddle is like this one", "imaginary_mode_cm-1": "104i", "enthalpy_over_the_free_reactants_at_298_K_kJ_mol": {"ωB97M-V": -80.6, "PW6B95-D3(BJ)": -86.5, "PBE0-D3(BJ)": -76.2, "r²SCAN-D4": -73.9, "range": "12.6 kJ/mol, 16% of their mean size", "signs": "agree"}, "of_which_zero_point_kJ_mol": 3.7, "entropy_at_298_K_J_mol_K": -200.1, "parting": ["Rh–O 2.09 Å, order 0.24", "Al–Cl 2.38 Å, order 0.48"], "forming": ["Rh–Cl 2.36 Å, order 0.63", "Al–O 1.87 Å, order 0.62; summed over that group's 2 donor atoms, 0.70"], "charge_on_the_first_reactants_atoms_e": 0.25, "structure_Å": "Rh 0.00 0.00 0.00; C -1.12 2.09 -3.30; H -0.16 2.31 -3.81; H -1.16 2.73 -2.41; H -1.95 2.33 -3.97; C -1.10 0.65 -2.87; O -0.18 0.31 -2.06; C -2.05 -0.26 -3.37; H -2.81 0.12 -4.07; C -2.12 -1.60 -2.98; C -3.26 -2.47 -3.44; H -3.77 -2.89 -2.56; H -3.99 -1.92 -4.06; H -2.85 -3.31 -4.01; O -1.28 -2.17 -2.20; C 0.05 -1.08 1.80; H 0.75 -1.90 1.62; C 0.62 0.20 1.98; H 1.71 0.26 1.95; C -0.07 1.38 2.63; H -0.05 1.28 3.73; H 0.52 2.28 2.39; C -1.51 1.58 2.12; H -2.23 1.03 2.75; H -1.79 2.64 2.21; C -1.65 1.14 0.67; H -1.79 1.95 -0.06; C -2.07 -0.14 0.28; H -2.51 -0.23 -0.73; C -2.39 -1.30 1.19; H -2.41 -2.21 0.56; H -3.40 -1.20 1.62; C -1.33 -1.48 2.29; H -1.30 -2.54 2.61; H -1.59 -0.90 3.19; Al 0.58 -2.14 -2.01; C 1.30 -1.98 -3.82; H 0.78 -2.66 -4.53; H 2.37 -2.26 -3.84; H 1.22 -0.96 -4.22; C 0.71 -3.76 -0.91; H 0.13 -3.66 0.03; H 1.75 -4.00 -0.62; H 0.30 -4.64 -1.44; Cl 2.09 -0.83 -0.71"}], "lowest_complexes_found": [{"what": "the products' complex", "enthalpy_over_the_free_reactants_at_298_K_kJ_mol": {"ωB97M-V": -151.8, "PW6B95-D3(BJ)": -159.1, "PBE0-D3(BJ)": -150.5, "r²SCAN-D4": -147.8, "range": "11.3 kJ/mol, 7% of their mean size", "signs": "agree"}, "entropy_at_298_K_J_mol_K": -205.0, "parting": ["Rh–O 3.35 Å, order 0.00", "Al–Cl 2.43 Å, order 0.45"], "forming": ["Rh–Cl 2.35 Å, order 0.65", "Al–O 1.87 Å, order 0.67; summed over that group's 2 donor atoms, 1.33"], "other_bonds_between_the_two": ["Rh–Al 2.53 Å, order 0.35", "Rh–C 2.12 Å, order 0.74"], "charge_on_the_first_reactants_atoms_e": 0.18}, {"what": "an intermediate with both the old and the new bonds", "enthalpy_over_the_free_reactants_at_298_K_kJ_mol": {"ωB97M-V": -105.5, "PW6B95-D3(BJ)": -104.7, "PBE0-D3(BJ)": -100.1, "r²SCAN-D4": -98.9, "range": "6.6 kJ/mol, 6% of their mean size", "signs": "agree"}, "entropy_at_298_K_J_mol_K": -187.1, "parting": ["Rh–O 2.12 Å, order 0.24; summed over that group's 2 donor atoms, 0.27", "Al–Cl 2.28 Å, order 0.65"], "forming": ["Rh–Cl 2.43 Å, order 0.51", "Al–O 1.81 Å, order 0.69"], "charge_on_the_first_reactants_atoms_e": 0.19}, {"what": "the reactants' complex", "enthalpy_over_the_free_reactants_at_298_K_kJ_mol": {"ωB97M-V": -100.5, "PW6B95-D3(BJ)": -94.4, "PBE0-D3(BJ)": -91.0, "r²SCAN-D4": -90.1, "range": "10.4 kJ/mol, 11% of their mean size", "signs": "agree"}, "entropy_at_298_K_J_mol_K": -186.8, "parting": ["Rh–O 2.11 Å, order 0.29; summed over that group's 2 donor atoms, 0.47", "Al–Cl 2.20 Å, order 0.87"], "forming": ["Rh–Cl 2.89 Å, order 0.23", "Al–O 1.90 Å, order 0.51"], "charge_on_the_first_reactants_atoms_e": 0.29}]}], "rates": {"°C": [100, 200, 300, 400], "log10_rate_constant_cm3_per_molecule_and_s": {"ωB97M-V": [-11.6, -12.6, -13.2, -13.7], "PW6B95-D3(BJ)": [-10.9, -12.0, -12.8, -13.3], "PBE0-D3(BJ)": [-12.1, -13.0, -13.6, -13.9], "r²SCAN-D4": [-12.0, -13.0, -13.5, -13.9], "range": [1.2, 1.0, 0.8, 0.6]}, "ωB97M-V_log10_chance_per_collision": [-2.0, -3.1, -3.7, -4.2], "ωB97M-V_limited_at_300_°C_by": "a saddle", "ωB97M-V_tunnelling_factor_at_the_highest_saddle": [1.0, 1.0, 1.0, 1.0]}, "doubts": ["Some of these results are doubtful; see the notes after them."], "notes_on_the_results": {"doubts": ["Its highest saddle lies below the free reactants in electronic energy, where transition-state theory overstates the rate. No barrier was sought on the way into the complex before it."]}, "run_times": ["search over shapes, conformers and spins, with the learned potential OrbMol-v2 (35 atoms): 163 s on 16 vCPUs (AMD EPYC).", "ωB97X-D3(BJ) relaxations and vibrations, and single points in four functionals, in PySCF (35 atoms): 6,096 s on 16 vCPUs (AMD EPYC).", "search over shapes, conformers and spins, with the learned potential OrbMol-v2, 3 runs (10 to 23 atoms): 28 to 71 s each on 4 vCPUs (AMD EPYC, Intel Xeon).", "ωB97X-D3(BJ) relaxations and vibrations, and single points in four functionals, in PySCF (10 atoms): 141 s on 4 vCPUs (AMD EPYC).", "ωB97X-D3(BJ) relaxations and vibrations, and single points in four functionals, in PySCF, 2 runs (22 to 23 atoms): 1,598 to 3,801 s each on 8 vCPUs (AMD EPYC).", "search for a reaction's path, with the learned potential OrbMol-v2 (45 atoms): 5,171 s on 16 vCPUs (AMD EPYC).", "ωB97X-D3(BJ) saddle search and vibrations, and single points in four functionals, in PySCF, 4 runs (45 atoms): 10,297 to 21,925 s each on 32 vCPUs (AMD EPYC, Intel Xeon).", "ωB97X-D3(BJ) relaxation of a complex, its vibrations, and single points in four functionals, in PySCF, 6 runs (45 atoms): 13,025 to 23,520 s each on 32 vCPUs (AMD EPYC, Intel Xeon).", "search for a reaction's path, with the learned potential OrbMol-v2 (45 atoms): 5,988 s on 32 vCPUs (AMD EPYC)."]}